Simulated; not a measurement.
{"formula": "Cu5Ge2S7", "space_group": "Cc", "property": "orbital make-up of the electronic states", "method": {"name": "r²SCAN, with Löwdin's projections of the states", "program": "our DFT code", "known_error": "In our tests on 61 crystals, our DFT code and VASP agreed within 0.05 eV on a centre and 1 point on a share nine times in ten, but another choice of orbitals often changes a share by 10 to 60% of itself, and typically moves a centre by 0.1 eV, or by 0.3 for an early metal's d and 0.7 for a metal's p."}, "notes": ["Our DFT code projects the states on free atoms' orbitals, made orthogonal by Löwdin's method, and our own script averages over energy, so counts and shares are approximate.", "A shell's centre is the mean energy of the middle 80% of its filled states, over all its element's atoms, and its marks are the means around their 10% and 90% points. Its count includes its share of the bonds, so a formally empty shell has one too.", "Energies are from the Fermi level, and states are counted down to −12 eV, or −17 for Ge 4s, Ge 4p and S 3p. A shell may have gaps between its marks, so its centre is a mean and needn't be a level. Weight in a distant band can pull a mark far out, and the centre too.", "Densities of states are of both spins, and are converged to about 5%, except beside narrow peaks and in dips. Those at the Fermi level are averaged over about 0.1 eV, so beside a steep edge they take in its tail.", "The rest of the states lies in shells that aren't named, such as most elements' outer s, or in no orbital, as between the atoms. Most metals' empty p shells aren't projected on, so their neighbours' counts and shares take in part of that weight."], "caution": "The crystal's structure or ground state is in some doubt; see the notes after the results.", "structure": {"cell": {"a": 16.496, "b": 6.392, "c": 9.621, "beta": 92.29}, "sites": [["Cu", "4a", 0, 0.155, 0], ["Cu", "4a", 0.0691, 0.3287, 0.3548], ["Cu", "4a", 0.2142, 0.3372, 0.0746], ["Cu", "4a", 0.2851, 0.1746, 0.4354], ["Cu", "4a", 0.4289, 0.1696, 0.1458], ["Ge", "4a", 0.1392, 0.169, 0.7092], ["Ge", "4a", 0.3579, 0.3385, 0.7781], ["S", "4a", 0.035, 0.3329, 0.8039], ["S", "4a", 0.1061, 0.1622, 0.1582], ["S", "4a", 0.1738, 0.3338, 0.5163], ["S", "4a", 0.2486, 0.1654, 0.8735], ["S", "4a", 0.3191, 0.3325, 0.2332], ["S", "4a", 0.3926, 0.1643, 0.588], ["S", "4a", 0.4585, 0.326, 0.9419]], "relaxed_in": "r²SCAN", "starting_structure": "a guess, made by putting other elements into another crystal's structure, and relaxing or resizing it with learned potentials"}, "values": {"filled_shells": {"Cu 3d": {"electrons_per_atom": 9.7, "centre_eV": -2.08, "lower_mark_eV": -4.1, "upper_mark_eV": -0.8}, "Ge 4s": {"electrons_per_atom": 1.3, "centre_eV": -10.62, "lower_mark_eV": -15.4, "upper_mark_eV": -5.3}, "Ge 4p": {"electrons_per_atom": 2.2, "centre_eV": null, "lower_mark_eV": null, "upper_mark_eV": -2.0}, "S 3p": {"electrons_per_atom": 4.7, "centre_eV": -4.14, "lower_mark_eV": -6.6, "upper_mark_eV": -0.8}}, "states_at_the_fermi_level_per_eV_per_atom": 0.42, "mean_states_per_eV_per_atom_in_ranges_from_the_fermi_level": {"−1.5 to 0 eV": 0.96, "−0.3 to 0 eV": 0.55, "0 to 0.3 eV": 0.23, "0 to 1.5 eV": 0.048}, "shares_at_the_fermi_level_percent": {"S 3p": 47, "Cu 3d": 47, "Ge 4p": 2, "the rest": 4}, "states_at_the_fermi_level_per_eV_per_atom_of_its_element": {"Cu 3d": 0.55, "Ge 4s": 0.005, "Ge 4p": 0.046, "S 3p": 0.39}}, "ground_state": {"method": "r²SCAN", "program": "our DFT code", "energy_above_hull_meV_per_atom": 9, "magnetic_order": "none"}, "notes_on_the_results": {"notes": ["Part of Ge 4p lies far down, among the s bands, which pull its lower mark down to −14.1 eV, and can pull its centre too, which comes out at −7.03 eV, so neither is given as a value.", "Within 1.5 eV of the Fermi level the density of states, per eV and atom and averaged over about 0.1 eV, is highest (1.36) at the lower end of that range. Unaveraged, it is under 0.002, as in a gap or a very light band, from about +0.33 to +1.33 eV.", "The remaining notes are on the crystal's structure and ground state.", "The crystal lies 9 meV per atom above another structure of this formula, one built by analogy with a form of Cu₅Sn₂S₇, in space group C2.", "The ground state's Fermi level lies about 0.3 eV below a gap of about 0.9 eV, with 2 holes between them for every 28 atoms."]}, "run_times": {"this_property": ["Our DFT code, r²SCAN single point with density of states (28 atoms, 144 k-points, 847-point k-mesh for the density of states): 4.8 min on 16 vCPUs (AMD EPYC)."]}}